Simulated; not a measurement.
{"series": "Thermal ALD on RhAl(110) from Rh(CH2CHCH2)3", "what_changes": "the co-reactant", "about": "These values are gathered from the members' own records, and the series may have further members that aren't given here. A pair of members is compared in the methods that have both. The methods disagree on it if two put it in opposite orders, each by more than any stated margin, and it's otherwise too close to tell if one is within that margin. Signs are counted likewise. A percentage is null where the mean size is within the margin. Agreement between methods doesn't show that they're right.", "quantities": [{"quantity": "the lowest temperature at which the film grows, limited or not, in K", "methods_and_checks": ["Our own mean-field simulations of thermal ALD on one face of the film, every 25 °C from 50 to 650 °C, with rate constants from plane-wave DFT: rev-vdW-DF2's structures and vibrations, and each functional's single points. Doses are 10 Pa of the precursor for 2 s and 100 Pa of each co-reactant for 10 s. optB88-vdW is close kin to rev-vdW-DF2, and RPBE has no dispersion, which can give a molecule a false barrier to landing. The model has only the film's own surface and buries free carbon only where a quantity says so, so it can miss the decomposition that ends a real window. It assumes that by-products never return, so that an uphill cycle can run, that a dose of Si or B limits itself, and that just one layer of a compound film can react in a cycle, and mixes freely. It also assumes that H and a co-reactant's own species don't crowd the precursor's, though in DFT's layers they do. Many windows rest on that, so a note gives rev-vdW-DF2's value with shared crowding where it differs. Each cycle has its own list of steps, whose choice can change a carbon-bearing precursor's growth hundreds of times, and decide whether there is any. A full layer can jam, since a step's products need their whole size in it, which can give a false lack of growth. Growth can be very sensitive to those sizes: making one residue 7% smaller cut one cycle's a hundredfold, and giving fragments that differ only in H their own sizes, in place of one, moved some onsets by over 200 K, in several functionals alike. Growth counts as the film's where it's near its composition, the precursor doesn't go on depositing with its residues, and no one foreign solid stays favoured, with over one atom a nm² of its foreign elements on the face, through all the doses (in unlimited growth, the precursor's) of the last cycle, or of most of the last ones where they swing. One usually is after some dose, so a real film may be impure. Growth doesn't count as self-limited where a longer dose of the precursor, or of a co-reactant with Al or Zn, was found to raise the deposit steeply, to several layers. All four functionals put every checked deposition from a halide, a carbonyl or RuO4 too far uphill, by about half of its enthalpy's mean size, so a lack of growth, or etching, may be false even where they agree. This model missed our pass mark against published processes (70% of each outcome right, and temperatures within 50 K, better than guessing their median and 75% in order). So did an earlier version, whose cases guided its changes. It ran at its own doses, on flat faces, and is fitted to no case, but wasn't built blind to any. Growth counted, self-limited or not, at any temperature that the paper tried, unless one foreign solid stayed favoured. The figures are rev-vdW-DF2's. Its new cases are too few for a pass. Of 6 processes that grew the metal, it grew it in 3, but all of those are just old cases with one more dose. In 6 that grew an oxide or a nitride, it grew no metal, but nothing else either. For 7 precursors, its temperatures of decomposition were a mean 219 K from the published ones (42% of the absolute temperature; +162 K with its sign), or 120 K (23%; +40 K) if their carbon can become graphite, against 85 K for guessing their median. Many of the published ones are only upper bounds, and one is disputed. On the old cases, which are no test of the changes, it grew the metal in 19 of the 24 that did (RPBE in 4, and rev-vdW-DF2 in 2 if every adsorbate crowds every other), and wrongly in 3 of the 11 that didn't. It was off by 78 K (16%; +58 K) in 18 lowest reported temperatures of growth, against 47 K for guessing, and by 267 K (50%; +255 K) in 8 of decomposition, or 126 K (24%; +37 K) with graphite, against 86 K. Temperatures outside 50 to 650 °C count as those ends, and without graphite 9 of the 15 precursors didn't decompose below 650 °C. Most of the processes that grew the metal burn the ligands of Ru, Rh or Ir, and none confirms the model's growth from a chloride, or of a silicide or an aluminide. The model also missed our pass mark on published processes for Co, Cu, Ni, Pt, W and four nitrides, with no silicide or aluminide among them. They were listed beforehand, but the model was then changed after runs on closely related cycles, and a few weren't calculated. In rev-vdW-DF2 it grew the metal in 13 of 15 that did (7 if every adsorbate crowds every other, and 4 in RPBE), though two of those were only a Cu precursor's own decomposition. The count stayed at 13 until more of nitrogen's steps were added, which made it 14, but that came after these results had been seen, so the gain is no test. It grew the metal in just 2 of 12 more that had been set aside as poorer tests. It grew a conducting nitride in 2 of 10 that did, and only from 450 °C. Of 28 that gave an oxide, another nitride or nothing, it wrongly grew the conductor in 11 (4 with that crowding), and nothing in 14. With O₂ or O₃ as the only co-reactant, all 12 processes of Co, Cu, Ni and W really gave oxides, but it gave the metal in 7. It was off by a mean 122 K (23% of the absolute temperature; +89 K with its sign) in 11 lowest reported temperatures of growth, most of all on the nitrides, against 79 K for guessing their median. In 11 temperatures of decomposition, many only bounds and none on Cu or Ni, it was off by 264 K (51%; +264 K), or 135 K (26%; +84 K) with graphite, against 66 K. Those figures count as 650 °C the 2 that didn't grow below that, and the 7 that didn't decompose (1 with graphite)."], "members": [{"member": "Al(C2H5)3", "note": "None up to 923 K in rev-vdW-DF2, r²SCAN+rVV10, optB88-vdW and RPBE. The precursor's carbon has no sink in the model's main runs, so any that stays shuts the face, and limits the growth by assumption. A lack of deposition by the precursor alone, or a window's upper end, is therefore no sign that it's stable. In the other limit, if its carbon can also become graphite with no barrier, which may be too easy, the precursor alone first goes on depositing at 325 °C in rev-vdW-DF2. Only bare C atoms and chains become graphite, so any other fragments can jam the face, and delay that by over 100 K. In rev-vdW-DF2 the equations couldn't be integrated at some temperatures up to 400 °C, which count as giving no growth."}, {"member": "Al(CH3)2Cl and then H2", "note": "None up to 923 K in RPBE. With shared crowding, 548 K. At 300 °C rev-vdW-DF2 favours solid C after Rh(CH2CHCH2)3, by 1.25 eV an atom; and C after Al(CH3)2Cl, by 1.53 eV an atom. The model keeps such atoms on top, for another dose to remove, so a real film may be less pure, or that solid. The precursor's carbon has no sink in the model's main runs, so any that stays shuts the face, and limits the growth by assumption. A lack of deposition by the precursor alone, or a window's upper end, is therefore no sign that it's stable. In the other limit, if its carbon can also become graphite with no barrier, which may be too easy, the precursor alone first goes on depositing at 325 °C in rev-vdW-DF2. Only bare C atoms and chains become graphite, so any other fragments can jam the face, and delay that by over 100 K.", "rev-vdW-DF2": 398.0, "r²SCAN+rVV10": 373.0, "optB88-vdW": 398.0}, {"member": "Al(CH3)3", "note": "None up to 923 K in rev-vdW-DF2, r²SCAN+rVV10, optB88-vdW and RPBE. The precursor's carbon has no sink in the model's main runs, so any that stays shuts the face, and limits the growth by assumption. A lack of deposition by the precursor alone, or a window's upper end, is therefore no sign that it's stable. In the other limit, if its carbon can also become graphite with no barrier, which may be too easy, the precursor alone first goes on depositing at 325 °C in rev-vdW-DF2. Only bare C atoms and chains become graphite, so any other fragments can jam the face, and delay that by over 100 K."}, {"member": "Al(CH3)3 and then H2", "note": "None up to 923 K in rev-vdW-DF2, optB88-vdW and RPBE. With shared crowding, 573 K. The cycles already deposit from 473 K in rev-vdW-DF2 (solid C) and 473 K in optB88-vdW (solid C), and only the favouring of that solid keeps this from counting. How much of it would form wasn't calculated. The precursor's carbon has no sink in the model's main runs, so any that stays shuts the face, and limits the growth by assumption. A lack of deposition by the precursor alone, or a window's upper end, is therefore no sign that it's stable. In the other limit, if its carbon can also become graphite with no barrier, which may be too easy, the precursor alone first goes on depositing at 325 °C in rev-vdW-DF2. Only bare C atoms and chains become graphite, so any other fragments can jam the face, and delay that by over 100 K.", "r²SCAN+rVV10": 498.0}, {"member": "Al(CH3CH(CH2)CH3)3", "note": "None up to 923 K in rev-vdW-DF2, r²SCAN+rVV10, optB88-vdW and RPBE. The precursor's carbon has no sink in the model's main runs, so any that stays shuts the face, and limits the growth by assumption. A lack of deposition by the precursor alone, or a window's upper end, is therefore no sign that it's stable. In the other limit, if its carbon can also become graphite with no barrier, which may be too easy, the precursor alone first goes on depositing at 325 °C in rev-vdW-DF2. Only bare C atoms and chains become graphite, so any other fragments can jam the face, and delay that by over 100 K."}, {"member": "Al(N(CH3)2)3 and then H2", "note": "None up to 923 K in RPBE. With shared crowding, 423 K. The cycles already deposit from 548 K in r²SCAN+rVV10 (solid C) and 448 K in optB88-vdW (solid AlN), and only the favouring of that solid keeps this from counting. How much of it would form wasn't calculated. At 300 °C rev-vdW-DF2 favours solid C after Rh(CH2CHCH2)3, by 1.25 eV an atom; and C after Al(N(CH3)2)3, by 1.58 eV an atom. The model keeps such atoms on top, for another dose to remove, so a real film may be less pure, or that solid. The precursor's carbon has no sink in the model's main runs, so any that stays shuts the face, and limits the growth by assumption. A lack of deposition by the precursor alone, or a window's upper end, is therefore no sign that it's stable. In the other limit, if its carbon can also become graphite with no barrier, which may be too easy, the precursor alone first goes on depositing at 325 °C in rev-vdW-DF2. Only bare C atoms and chains become graphite, so any other fragments can jam the face, and delay that by over 100 K. In rev-vdW-DF2 at 350 °C a dose converts or removes nearly all of the main solid in the one layer within reach, so with a deeper reach it might go on.", "rev-vdW-DF2": 523.0, "r²SCAN+rVV10": 573.0, "optB88-vdW": 548.0}, {"member": "AlCl3 and then H2", "note": "None up to 923 K in RPBE. With shared crowding, none. At 325 °C rev-vdW-DF2 favours solid C after Rh(CH2CHCH2)3, by 1.25 eV an atom; and C after AlCl3, by 1.42 eV an atom. The model keeps such atoms on top, for another dose to remove, so a real film may be less pure, or that solid. The precursor's carbon has no sink in the model's main runs, so any that stays shuts the face, and limits the growth by assumption. A lack of deposition by the precursor alone, or a window's upper end, is therefore no sign that it's stable. In the other limit, if its carbon can also become graphite with no barrier, which may be too easy, the precursor alone first goes on depositing at 325 °C in rev-vdW-DF2. Only bare C atoms and chains become graphite, so any other fragments can jam the face, and delay that by over 100 K.", "rev-vdW-DF2": 498.0, "r²SCAN+rVV10": 573.0, "optB88-vdW": 523.0}, {"member": "AlH(CH3)2", "note": "None up to 923 K in rev-vdW-DF2, r²SCAN+rVV10, optB88-vdW and RPBE. The precursor's carbon has no sink in the model's main runs, so any that stays shuts the face, and limits the growth by assumption. A lack of deposition by the precursor alone, or a window's upper end, is therefore no sign that it's stable. In the other limit, if its carbon can also become graphite with no barrier, which may be too easy, the precursor alone first goes on depositing at 325 °C in rev-vdW-DF2. Only bare C atoms and chains become graphite, so any other fragments can jam the face, and delay that by over 100 K."}, {"member": "AlH3(N(CH3)3)", "note": "None up to 923 K in rev-vdW-DF2, r²SCAN+rVV10, optB88-vdW and RPBE. The precursor's carbon has no sink in the model's main runs, so any that stays shuts the face, and limits the growth by assumption. A lack of deposition by the precursor alone, or a window's upper end, is therefore no sign that it's stable. In the other limit, if its carbon can also become graphite with no barrier, which may be too easy, the precursor alone first goes on depositing at 325 °C in rev-vdW-DF2. Only bare C atoms and chains become graphite, so any other fragments can jam the face, and delay that by over 100 K."}, {"member": "AlI3 and then H2", "note": "None up to 923 K in RPBE. With shared crowding, 698 K. At 275 °C rev-vdW-DF2 favours solid C after Rh(CH2CHCH2)3, by 1.24 eV an atom; and C after AlI3, by 1.25 eV an atom. The model keeps such atoms on top, for another dose to remove, so a real film may be less pure, or that solid. The precursor's carbon has no sink in the model's main runs, so any that stays shuts the face, and limits the growth by assumption. A lack of deposition by the precursor alone, or a window's upper end, is therefore no sign that it's stable. In the other limit, if its carbon can also become graphite with no barrier, which may be too easy, the precursor alone first goes on depositing at 325 °C in rev-vdW-DF2. Only bare C atoms and chains become graphite, so any other fragments can jam the face, and delay that by over 100 K.", "rev-vdW-DF2": 398.0, "r²SCAN+rVV10": 473.0, "optB88-vdW": 398.0}], "agreement": {"margin": 25.0, "all methods": {"on_each_member's_sign": {"agree": 4, "disagree": 0}, "on_each_pair's_order": {"agree": 4, "disagree": 0, "too_close_to_tell": 2}}, "rev-vdW-DF2 against r²SCAN+rVV10": {"on_each_member's_sign": {"agree": 4, "disagree": 0}, "on_each_pair's_order": {"agree": 4, "disagree": 0, "too_close_to_tell": 2}, "mean_difference": -43.8, "mean_absolute_difference_as_percent_of_the_mean_size": 11.3, "mean_absolute_difference_in_changes_between_members_as_percent_of_their_mean_size": 46.4}, "optB88-vdW against r²SCAN+rVV10": {"on_each_member's_sign": {"agree": 4, "disagree": 0}, "on_each_pair's_order": {"agree": 4, "disagree": 0, "too_close_to_tell": 2}, "mean_difference": -31.2, "mean_absolute_difference_as_percent_of_the_mean_size": 8.8, "mean_absolute_difference_in_changes_between_members_as_percent_of_their_mean_size": 46.4}}}, {"quantity": "the width of the film's window of self-limited growth up to 400 °C, in K (25 for each temperature in it)", "methods_and_checks": ["Our own mean-field simulations of thermal ALD on one face of the film, every 25 °C from 50 to 650 °C, with rate constants from plane-wave DFT: rev-vdW-DF2's structures and vibrations, and each functional's single points. Doses are 10 Pa of the precursor for 2 s and 100 Pa of each co-reactant for 10 s. optB88-vdW is close kin to rev-vdW-DF2, and RPBE has no dispersion, which can give a molecule a false barrier to landing. The model has only the film's own surface and buries free carbon only where a quantity says so, so it can miss the decomposition that ends a real window. It assumes that by-products never return, so that an uphill cycle can run, that a dose of Si or B limits itself, and that just one layer of a compound film can react in a cycle, and mixes freely. It also assumes that H and a co-reactant's own species don't crowd the precursor's, though in DFT's layers they do. Many windows rest on that, so a note gives rev-vdW-DF2's value with shared crowding where it differs. Each cycle has its own list of steps, whose choice can change a carbon-bearing precursor's growth hundreds of times, and decide whether there is any. A full layer can jam, since a step's products need their whole size in it, which can give a false lack of growth. Growth can be very sensitive to those sizes: making one residue 7% smaller cut one cycle's a hundredfold, and giving fragments that differ only in H their own sizes, in place of one, moved some onsets by over 200 K, in several functionals alike. Growth counts as the film's where it's near its composition, the precursor doesn't go on depositing with its residues, and no one foreign solid stays favoured, with over one atom a nm² of its foreign elements on the face, through all the doses (in unlimited growth, the precursor's) of the last cycle, or of most of the last ones where they swing. One usually is after some dose, so a real film may be impure. Growth doesn't count as self-limited where a longer dose of the precursor, or of a co-reactant with Al or Zn, was found to raise the deposit steeply, to several layers. All four functionals put every checked deposition from a halide, a carbonyl or RuO4 too far uphill, by about half of its enthalpy's mean size, so a lack of growth, or etching, may be false even where they agree. This model missed our pass mark against published processes (70% of each outcome right, and temperatures within 50 K, better than guessing their median and 75% in order). So did an earlier version, whose cases guided its changes. It ran at its own doses, on flat faces, and is fitted to no case, but wasn't built blind to any. Growth counted, self-limited or not, at any temperature that the paper tried, unless one foreign solid stayed favoured. The figures are rev-vdW-DF2's. Its new cases are too few for a pass. Of 6 processes that grew the metal, it grew it in 3, but all of those are just old cases with one more dose. In 6 that grew an oxide or a nitride, it grew no metal, but nothing else either. For 7 precursors, its temperatures of decomposition were a mean 219 K from the published ones (42% of the absolute temperature; +162 K with its sign), or 120 K (23%; +40 K) if their carbon can become graphite, against 85 K for guessing their median. Many of the published ones are only upper bounds, and one is disputed. On the old cases, which are no test of the changes, it grew the metal in 19 of the 24 that did (RPBE in 4, and rev-vdW-DF2 in 2 if every adsorbate crowds every other), and wrongly in 3 of the 11 that didn't. It was off by 78 K (16%; +58 K) in 18 lowest reported temperatures of growth, against 47 K for guessing, and by 267 K (50%; +255 K) in 8 of decomposition, or 126 K (24%; +37 K) with graphite, against 86 K. Temperatures outside 50 to 650 °C count as those ends, and without graphite 9 of the 15 precursors didn't decompose below 650 °C. Most of the processes that grew the metal burn the ligands of Ru, Rh or Ir, and none confirms the model's growth from a chloride, or of a silicide or an aluminide. The model also missed our pass mark on published processes for Co, Cu, Ni, Pt, W and four nitrides, with no silicide or aluminide among them. They were listed beforehand, but the model was then changed after runs on closely related cycles, and a few weren't calculated. In rev-vdW-DF2 it grew the metal in 13 of 15 that did (7 if every adsorbate crowds every other, and 4 in RPBE), though two of those were only a Cu precursor's own decomposition. The count stayed at 13 until more of nitrogen's steps were added, which made it 14, but that came after these results had been seen, so the gain is no test. It grew the metal in just 2 of 12 more that had been set aside as poorer tests. It grew a conducting nitride in 2 of 10 that did, and only from 450 °C. Of 28 that gave an oxide, another nitride or nothing, it wrongly grew the conductor in 11 (4 with that crowding), and nothing in 14. With O₂ or O₃ as the only co-reactant, all 12 processes of Co, Cu, Ni and W really gave oxides, but it gave the metal in 7. It was off by a mean 122 K (23% of the absolute temperature; +89 K with its sign) in 11 lowest reported temperatures of growth, most of all on the nitrides, against 79 K for guessing their median. In 11 temperatures of decomposition, many only bounds and none on Cu or Ni, it was off by 264 K (51%; +264 K), or 135 K (26%; +84 K) with graphite, against 66 K. Those figures count as 650 °C the 2 that didn't grow below that, and the 7 that didn't decompose (1 with graphite)."], "members": [{"member": "Al(C2H5)3", "note": "The precursor's carbon has no sink in the model's main runs, so any that stays shuts the face, and limits the growth by assumption. A lack of deposition by the precursor alone, or a window's upper end, is therefore no sign that it's stable. In the other limit, if its carbon can also become graphite with no barrier, which may be too easy, the precursor alone first goes on depositing at 325 °C in rev-vdW-DF2. Only bare C atoms and chains become graphite, so any other fragments can jam the face, and delay that by over 100 K. In rev-vdW-DF2 the equations couldn't be integrated at some temperatures up to 400 °C, which count as giving no growth.", "rev-vdW-DF2": 0.0, "r²SCAN+rVV10": 0.0, "optB88-vdW": 0.0, "RPBE": 0.0}, {"member": "Al(CH3)2Cl and then H2", "note": "With shared crowding, 100 K. The precursor's own deposition leaves 125 K of rev-vdW-DF2's window if its carbon can also become graphite with no barrier. At 300 °C rev-vdW-DF2 favours solid C after Rh(CH2CHCH2)3, by 1.25 eV an atom; and C after Al(CH3)2Cl, by 1.53 eV an atom. The model keeps such atoms on top, for another dose to remove, so a real film may be less pure, or that solid. The precursor's carbon has no sink in the model's main runs, so any that stays shuts the face, and limits the growth by assumption. A lack of deposition by the precursor alone, or a window's upper end, is therefore no sign that it's stable. In the other limit, if its carbon can also become graphite with no barrier, which may be too easy, the precursor alone first goes on depositing at 325 °C in rev-vdW-DF2. Only bare C atoms and chains become graphite, so any other fragments can jam the face, and delay that by over 100 K.", "rev-vdW-DF2": 200.0, "r²SCAN+rVV10": 325.0, "optB88-vdW": 175.0, "RPBE": 0.0}, {"member": "Al(CH3)3", "note": "The precursor's carbon has no sink in the model's main runs, so any that stays shuts the face, and limits the growth by assumption. A lack of deposition by the precursor alone, or a window's upper end, is therefore no sign that it's stable. In the other limit, if its carbon can also become graphite with no barrier, which may be too easy, the precursor alone first goes on depositing at 325 °C in rev-vdW-DF2. Only bare C atoms and chains become graphite, so any other fragments can jam the face, and delay that by over 100 K.", "rev-vdW-DF2": 0.0, "r²SCAN+rVV10": 0.0, "optB88-vdW": 0.0, "RPBE": 0.0}, {"member": "Al(CH3)3 and then H2", "note": "With shared crowding, 100 K. The precursor's carbon has no sink in the model's main runs, so any that stays shuts the face, and limits the growth by assumption. A lack of deposition by the precursor alone, or a window's upper end, is therefore no sign that it's stable. In the other limit, if its carbon can also become graphite with no barrier, which may be too easy, the precursor alone first goes on depositing at 325 °C in rev-vdW-DF2. Only bare C atoms and chains become graphite, so any other fragments can jam the face, and delay that by over 100 K.", "rev-vdW-DF2": 0.0, "r²SCAN+rVV10": 100.0, "optB88-vdW": 0.0, "RPBE": 0.0}, {"member": "Al(CH3CH(CH2)CH3)3", "note": "The precursor's carbon has no sink in the model's main runs, so any that stays shuts the face, and limits the growth by assumption. A lack of deposition by the precursor alone, or a window's upper end, is therefore no sign that it's stable. In the other limit, if its carbon can also become graphite with no barrier, which may be too easy, the precursor alone first goes on depositing at 325 °C in rev-vdW-DF2. Only bare C atoms and chains become graphite, so any other fragments can jam the face, and delay that by over 100 K.", "rev-vdW-DF2": 0.0, "r²SCAN+rVV10": 0.0, "optB88-vdW": 0.0, "RPBE": 0.0}, {"member": "Al(N(CH3)2)3 and then H2", "note": "With shared crowding, 175 K. The precursor's own deposition leaves 75 K of rev-vdW-DF2's window if its carbon can also become graphite with no barrier. At 300 °C rev-vdW-DF2 favours solid C after Rh(CH2CHCH2)3, by 1.25 eV an atom; and C after Al(N(CH3)2)3, by 1.58 eV an atom. The model keeps such atoms on top, for another dose to remove, so a real film may be less pure, or that solid. The precursor's carbon has no sink in the model's main runs, so any that stays shuts the face, and limits the growth by assumption. A lack of deposition by the precursor alone, or a window's upper end, is therefore no sign that it's stable. In the other limit, if its carbon can also become graphite with no barrier, which may be too easy, the precursor alone first goes on depositing at 325 °C in rev-vdW-DF2. Only bare C atoms and chains become graphite, so any other fragments can jam the face, and delay that by over 100 K. In rev-vdW-DF2 at 350 °C a dose converts or removes nearly all of the main solid in the one layer within reach, so with a deeper reach it might go on.", "rev-vdW-DF2": 100.0, "r²SCAN+rVV10": 100.0, "optB88-vdW": 100.0, "RPBE": 0.0}, {"member": "AlCl3 and then H2", "note": "With shared crowding, 0 K. The precursor's own deposition leaves 100 K of rev-vdW-DF2's window if its carbon can also become graphite with no barrier. At 325 °C rev-vdW-DF2 favours solid C after Rh(CH2CHCH2)3, by 1.25 eV an atom; and C after AlCl3, by 1.42 eV an atom. The model keeps such atoms on top, for another dose to remove, so a real film may be less pure, or that solid. The precursor's carbon has no sink in the model's main runs, so any that stays shuts the face, and limits the growth by assumption. A lack of deposition by the precursor alone, or a window's upper end, is therefore no sign that it's stable. In the other limit, if its carbon can also become graphite with no barrier, which may be too easy, the precursor alone first goes on depositing at 325 °C in rev-vdW-DF2. Only bare C atoms and chains become graphite, so any other fragments can jam the face, and delay that by over 100 K.", "rev-vdW-DF2": 200.0, "r²SCAN+rVV10": 125.0, "optB88-vdW": 175.0, "RPBE": 0.0}, {"member": "AlH(CH3)2", "note": "The precursor's carbon has no sink in the model's main runs, so any that stays shuts the face, and limits the growth by assumption. A lack of deposition by the precursor alone, or a window's upper end, is therefore no sign that it's stable. In the other limit, if its carbon can also become graphite with no barrier, which may be too easy, the precursor alone first goes on depositing at 325 °C in rev-vdW-DF2. Only bare C atoms and chains become graphite, so any other fragments can jam the face, and delay that by over 100 K.", "rev-vdW-DF2": 0.0, "r²SCAN+rVV10": 0.0, "optB88-vdW": 0.0, "RPBE": 0.0}, {"member": "AlH3(N(CH3)3)", "note": "The precursor's carbon has no sink in the model's main runs, so any that stays shuts the face, and limits the growth by assumption. A lack of deposition by the precursor alone, or a window's upper end, is therefore no sign that it's stable. In the other limit, if its carbon can also become graphite with no barrier, which may be too easy, the precursor alone first goes on depositing at 325 °C in rev-vdW-DF2. Only bare C atoms and chains become graphite, so any other fragments can jam the face, and delay that by over 100 K.", "rev-vdW-DF2": 0.0, "r²SCAN+rVV10": 0.0, "optB88-vdW": 0.0, "RPBE": 0.0}, {"member": "AlI3 and then H2", "note": "With shared crowding, 0 K. The precursor's own deposition leaves 200 K of rev-vdW-DF2's window if its carbon can also become graphite with no barrier. At 275 °C rev-vdW-DF2 favours solid C after Rh(CH2CHCH2)3, by 1.24 eV an atom; and C after AlI3, by 1.25 eV an atom. The model keeps such atoms on top, for another dose to remove, so a real film may be less pure, or that solid. The precursor's carbon has no sink in the model's main runs, so any that stays shuts the face, and limits the growth by assumption. A lack of deposition by the precursor alone, or a window's upper end, is therefore no sign that it's stable. In the other limit, if its carbon can also become graphite with no barrier, which may be too easy, the precursor alone first goes on depositing at 325 °C in rev-vdW-DF2. Only bare C atoms and chains become graphite, so any other fragments can jam the face, and delay that by over 100 K.", "rev-vdW-DF2": 300.0, "r²SCAN+rVV10": 225.0, "optB88-vdW": 275.0, "RPBE": 0.0}], "agreement": {"margin": 25.0, "all methods but RPBE": {"on_each_member's_sign": {"agree": 4, "disagree": 0, "too_close_to_tell": 6}, "on_each_pair's_order": {"agree": 25, "disagree": 1, "too_close_to_tell": 19}}, "all methods": {"on_each_member's_sign": {"agree": 0, "disagree": 0, "too_close_to_tell": 10}, "on_each_pair's_order": {"agree": 0, "disagree": 1, "too_close_to_tell": 44}}, "r²SCAN+rVV10 against rev-vdW-DF2": {"on_each_member's_sign": {"agree": 4, "disagree": 0, "too_close_to_tell": 6}, "on_each_pair's_order": {"agree": 25, "disagree": 1, "too_close_to_tell": 19}, "mean_difference": 7.5, "mean_absolute_difference_as_percent_of_the_mean_size": 46.9, "mean_absolute_difference_in_changes_between_members_as_percent_of_their_mean_size": 56.0}, "optB88-vdW against rev-vdW-DF2": {"on_each_member's_sign": {"agree": 4, "disagree": 0, "too_close_to_tell": 6}, "on_each_pair's_order": {"agree": 29, "disagree": 0, "too_close_to_tell": 16}, "mean_difference": -7.5, "mean_absolute_difference_as_percent_of_the_mean_size": 9.4, "mean_absolute_difference_in_changes_between_members_as_percent_of_their_mean_size": 9.7}, "RPBE against rev-vdW-DF2": {"on_each_member's_sign": {"agree": 0, "disagree": 0, "too_close_to_tell": 10}, "on_each_pair's_order": {"agree": 0, "disagree": 0, "too_close_to_tell": 45}, "mean_difference": -80.0, "mean_absolute_difference_as_percent_of_the_mean_size": 100.0, "mean_absolute_difference_in_changes_between_members_as_percent_of_their_mean_size": 100.0}}}]}